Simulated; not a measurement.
{"material": "P6₃/mmc V₂AlC(0001) on F-43m SiGe(110)", "family": "metals on semiconductors and insulators", "design": {"substrate": "SiGe", "film": "V2AlC", "fit": 1}, "method": "One abrupt interface between two stoichiometric slabs in vacuum, at 0 K, with the film strained to the substrate. Indices are on the axes of each space group's standard setting. Each crystal was relaxed beforehand in r²SCAN+rVV10 in VASP. The learned potential PET-MAD ranked its faces and endings, and with D3 chose the arrangement, and but for magnetic metals and some other magnets set the film's thinning and inner displacements and each slab's far face, which DFT holds as they are. r²SCAN+rVV10 in our DFT code (PAW, 480 eV, dipole correction) relaxed up to 6 Å on each side of the interface, and the same atoms of each slab alone, for up to three pairs of endings. The values are those of the pair with the highest work of separation less the cost of its two cuts, which is the potential's less what the bare slabs gain in DFT. Band edges are those of the unstrained bulk crystals in HSE06, plus any spin–orbit shift from r²SCAN in VASP, lined up by the atoms' potentials in each slab's middle, and followed to the interface along any field there.", "check_against_measurements": {"summary": "The barriers were compared with published measurements on 249 pairs, whatever face was measured and with a pair's two barriers related by its measured gap, and were 0.45 eV off for electrons and 0.53 for holes (root mean square), with the largest misses on wide gaps. Their differences between two substrates under one metal beat predicting none, though for electrons only narrowly without the gaps of over 5 eV, but those between two metals on one substrate didn't: they were 0.44 eV off against 0.38, though 70% of those measured at 0.2 eV or more had the right sign. The works were compared with those of 62 pairs, mostly from liquid drops on ceramics or glass and then raised by 28% (the median by which the solid metals' calculated surface energies exceed their liquids' measured surface tensions), and were 0.76 J/m² too high on average, most of all on nitrides, SiC and diamond, and their differences were worse than predicting none (1.04 against 0.54 J/m²). The dipole is unchecked. Where two metals' barriers were calculated to differ by 0.65 eV or more, the measured difference was typically a third of that, so a ranking of metals is the calculation's, and may not hold in real contacts. The 25 electron barriers that were calculated at 0.6 eV or less, with 1.5 eV or more for holes, were 0.5 eV too low on average. About a fifth of the library was added after this comparison: most of its magnets, ordered alloys and semimetals, every crystal of over 24 atoms, and those with Pr, Nd or a noble gas. Eleven electron barriers with those metals, seven of them Cr's, were then 0.77 eV off, or 0.43 without Cr on BN, which was 2.2 eV too low. Three more were stopped unfinished.", "properties": {"electron barrier": {"bar": "missed, with an error in a change of substrate of 0.63 eV, against a bar of 0.40 and 1.31 for predicting no change", "least_change_taken_as_resolved": "0.65 eV"}, "hole barrier": {"bar": "missed, with an error in a change of substrate of 0.80 eV, against a bar of 0.40 and 1.71 for predicting no change", "least_change_taken_as_resolved": "0.8 eV"}}, "failed": {"a barrier's change between two metals on one substrate": "an error of 0.44 eV, against a bar of 0.40 and 0.38 for predicting no change", "work of separation": "an error in a change of 1.04 J/m², against a bar of 0.45 and 0.54 for predicting no change"}}, "known_limit": "Against measurements of liquid metals on crystals with a gap, this method's works of separation did worse than predicting no change. They are those of ideal, clean faces, and can be many times the measured ones, above all on diamond, SiC and nitrides. Our DFT code often warns that a k-mesh, which is shifted off Γ, lacks the crystal's symmetry. For 107 bulk crystals with that warning, the HSE06 gaps were within 0.1 eV of VASP's. Its effect on the slabs is untested.", "warnings": ["Nothing tests how far the two crystals would react in time, or whether this interface could be grown. Other faces, endings or oxygen contents can give very different values."], "caution": "Some of these results are doubtful; see the notes after them.", "substrate": {"formula": "SiGe", "space_group": "F-43m", "lattice_lengths_A": [5.53, 5.53, 5.53], "face": "(110)", "cells_in_the_ending": 1, "outer_planes_before_relaxing": "SiGe, SiGe at 2.0 Å", "on_the_relaxed_bare_face": "each element's outermost atom lies at a depth of 0.0 Å for Ge and 0.8 Å for Si", "hse06_gap_eV": 1.01, "r2scan_rvv10_gap_without_spin_orbit_coupling_eV": 0.72, "spin_orbit_coupling_included": true, "bare_ionisation_energy_eV": 5.19, "bare_electron_affinity_eV": 4.18}, "film": {"formula": "V2AlC", "space_group": "P6_3/mmc", "lattice_lengths_A": [2.88, 2.88, 13.097], "face": "(0001)", "cells_in_the_ending": 1, "outer_planes_before_relaxing": "V, C at 1.1 Å, V at 2.3 Å", "on_the_relaxed_bare_face": "each element's outermost atom lies at a depth of 0.0 Å for V, 1.0 Å for C and 4.4 Å for Al", "note": "The lattice lengths are the unstrained crystal's, and the bare levels the strained film's.", "bare_work_function_eV": 4.86}, "fit": "12 cells of V₂AlC(0001) on 4 of SiGe(110), with [11-20] along [001], in 86.5 Å² and 200 atoms; the film is strained by +4.5% and −4.0% in the plane and −0.1% along its normal", "values": {"electron_barrier_eV": 0.62, "hole_barrier_eV": 0.39, "work_of_separation_J_per_m2": 3.8, "shortest_distance_across_A": 2.35, "interface_dipole_eV": 0.06}, "standard_errors": {}, "definitions": {"electron_barrier_eV": "The substrate's conduction edge less the Fermi level.", "hole_barrier_eV": "The Fermi level less the substrate's valence edge.", "work_of_separation_J_per_m2": "The energy to part the interface into two relaxed slabs, with the film still strained.", "shortest_distance_across_A": "The shortest distance between an atom of the substrate and one of the film.", "interface_dipole_eV": "How far joining raises the film's levels against the substrate's, from where a common vacuum level puts them."}, "search": ["the learned potential PET-MAD, with D3's dispersion, relaxed 32 placings of 2 pairs of endings, and has a work of separation of 4.02 J/m² for this one", "SiGe ends, before relaxing and in one cell of its face, in SiGe, SiGe at 2.0 Å", "V₂AlC ends, before relaxing and in one cell of its face, in V, C at 1.1 Å, V at 2.3 Å", "the far face of SiGe, away from the interface, is capped with hydrogen, which the count of atoms includes"], "other_endings": [], "bonding": "shortest distance across 2.35 Å (V–Si, the film's atom first); contacts within 1.17 times their covalent radii and 0.7 Å of both atoms' shortest: V–Si 13.9 per nm² at 2.35–2.99 Å, V–Ge 13.9 per nm² at 2.43–2.88 Å", "structure": {"cell_A": [[0.0, 5.53, 0.0], [-15.643, 0.0, 0.0], [0.0, 0.0, 50.4]], "symbols": "Ge Si Ge Si Ge Si Ge Si Ge Si Ge Si Ge Si Ge Si Ge Si Ge Si Ge Si Ge Si H H Ge Si Ge Si Ge Si Ge Si Ge Si Ge Si Ge Si Ge Si Ge Si Ge Si Ge Si Ge Si H H Ge Si Ge Si Ge Si Ge Si Ge Si Ge Si Ge Si Ge Si Ge Si Ge Si Ge Si Ge Si H H Ge Si Ge Si Ge Si Ge Si Ge Si Ge Si Ge Si Ge Si Ge Si Ge Si Ge Si Ge Si H H Al V C V Al V C V Al V C V Al V C V Al V C V Al V C V Al V C V Al V C V Al V C V Al V C V Al V C V Al V C V Al V C V Al V C V Al V C V Al V C V Al V C V Al V C V Al V C V Al V C V Al V C V Al V C V Al V C V Al V C V", "substrate_atoms": 104, "positions_from_the_learned_potential_A": [[-9.77, 2.75, 8.53], [-7.81, 1.4, 8.52], [-11.72, 0.0, 10.45], [-9.77, 4.15, 10.45], [-9.77, 2.77, 12.41], [-11.73, 1.38, 12.41], [-11.73, 0.0, 14.36], [-9.78, 4.15, 14.36], [-9.78, 2.77, 16.32], [-11.73, 1.38, 16.32], [-11.73, 5.53, 18.27], [-9.78, 4.15, 18.27], [-9.78, 2.77, 20.23], [-11.73, 1.38, 20.23], [-11.73, 0.0, 22.18], [-9.78, 4.15, 22.18], [-9.78, 2.77, 24.14], [-11.73, 1.38, 24.14], [-11.74, 0.04, 26.11], [-9.78, 4.15, 26.1], [-9.77, 2.75, 28.03], [-11.78, 1.52, 28.01], [-11.7, 0.51, 30.1], [-9.91, 3.81, 30.16], [-9.77, 3.64, 7.28], [-7.81, 0.52, 7.31], [-5.86, 2.75, 8.53], [-3.9, 1.4, 8.52], [-7.81, 0.0, 10.45], [-5.86, 4.15, 10.45], [-5.86, 2.77, 12.41], [-7.82, 1.38, 12.41], [-7.82, 0.0, 14.36], [-5.87, 4.15, 14.36], [-5.87, 2.77, 16.32], [-7.82, 1.38, 16.32], [-7.82, 5.53, 18.27], [-5.87, 4.15, 18.27], [-5.87, 2.77, 20.23], [-7.82, 1.38, 20.23], [-7.82, 0.0, 22.18], [-5.87, 4.15, 22.18], [-5.87, 2.77, 24.14], [-7.82, 1.38, 24.14], [-7.82, 5.48, 26.08], [-5.86, 4.08, 26.13], [-5.86, 2.55, 28.01], [-7.86, 1.23, 28.09], [-7.71, 5.33, 30.04], [-5.93, 3.64, 30.09], [-5.86, 3.64, 7.28], [-3.9, 0.52, 7.31], [-1.95, 2.75, 8.53], [-15.64, 1.4, 8.52], [-3.9, 0.0, 10.45], [-1.95, 4.15, 10.45], [-1.95, 2.77, 12.41], [-3.91, 1.38, 12.41], [-3.91, 0.0, 14.36], [-1.96, 4.15, 14.36], [-1.96, 2.77, 16.32], [-3.91, 1.38, 16.32], [-3.91, 5.53, 18.27], [-1.96, 4.15, 18.27], [-1.96, 2.77, 20.23], [-3.91, 1.38, 20.23], [-3.91, 0.0, 22.18], [-1.96, 4.15, 22.18], [-1.96, 2.77, 24.14], [-3.91, 1.38, 24.14], [-3.93, 5.5, 26.09], [-1.98, 4.16, 26.09], [-1.98, 2.76, 28.02], [-3.87, 1.22, 28.13], [-4.0, 5.26, 30.08], [-1.74, 3.77, 30.18], [-1.95, 3.64, 7.28], [-15.63, 0.52, 7.31], [-13.68, 2.75, 8.53], [-11.72, 1.4, 8.52], [-15.64, 0.0, 10.45], [-13.68, 4.15, 10.45], [-13.68, 2.77, 12.41], [-15.64, 1.38, 12.41], [0.0, 0.0, 14.36], [-13.69, 4.15, 14.36], [-13.69, 2.77, 16.32], [0.0, 1.38, 16.32], [0.0, 5.53, 18.27], [-13.69, 4.15, 18.27], [-13.69, 2.77, 20.23], [0.0, 1.38, 20.23], [0.0, 0.0, 22.18], [-13.69, 4.15, 22.18], [-13.69, 2.77, 24.14], [0.0, 1.38, 24.14], [-15.64, 0.01, 26.08], [-13.68, 4.2, 26.06], [-13.7, 3.0, 28.1], [-15.61, 1.54, 27.93], [-0.08, 0.58, 30.03], [-13.82, 4.52, 30.09], [-13.68, 3.64, 7.28], [-11.72, 0.52, 7.31], [-1.41, 3.55, 43.12], [-0.52, 2.17, 40.91], [-15.29, 3.55, 39.8], [-1.38, 3.55, 38.67], [-0.47, 2.17, 36.52], [-1.37, 3.56, 34.36], [-15.29, 3.51, 33.24], [-0.55, 2.14, 32.1], [-4.01, 4.93, 43.12], [-3.13, 3.55, 40.91], [-2.25, 4.93, 39.8], [-3.99, 4.93, 38.67], [-3.08, 3.55, 36.52], [-3.99, 4.95, 34.38], [-2.27, 4.96, 33.23], [-3.14, 3.59, 32.14], [-1.41, 0.79, 43.12], [-0.52, 4.93, 40.91], [-15.29, 0.79, 39.8], [-1.38, 0.79, 38.67], [-0.47, 4.93, 36.52], [-1.37, 0.79, 34.35], [-15.3, 0.76, 33.24], [-0.51, 4.88, 32.12], [-4.01, 2.17, 43.12], [-3.13, 0.79, 40.91], [-2.25, 2.17, 39.8], [-3.99, 2.17, 38.67], [-3.08, 0.78, 36.52], [-3.98, 2.21, 34.37], [-2.25, 2.19, 33.24], [-3.16, 0.83, 32.17], [-6.62, 3.55, 43.12], [-5.74, 2.17, 40.91], [-4.86, 3.55, 39.8], [-6.59, 3.55, 38.67], [-5.69, 2.17, 36.52], [-6.6, 3.58, 34.37], [-4.89, 3.59, 33.24], [-5.73, 2.21, 32.13], [-9.23, 4.93, 43.12], [-8.34, 3.55, 40.91], [-7.47, 4.93, 39.8], [-9.2, 4.93, 38.67], [-8.29, 3.55, 36.52], [-9.2, 4.94, 34.38], [-7.48, 4.97, 33.27], [-8.35, 3.6, 32.1], [-6.62, 0.79, 43.12], [-5.74, 4.93, 40.91], [-4.86, 0.79, 39.8], [-6.59, 0.79, 38.67], [-5.69, 4.93, 36.52], [-6.58, 0.82, 34.37], [-4.85, 0.82, 33.27], [-5.75, 5.0, 32.12], [-9.23, 2.17, 43.12], [-8.34, 0.79, 40.91], [-7.47, 2.17, 39.8], [-9.2, 2.17, 38.67], [-8.29, 0.78, 36.52], [-9.19, 2.17, 34.37], [-7.45, 2.21, 33.22], [-8.34, 0.82, 32.19], [-11.84, 3.55, 43.12], [-10.95, 2.17, 40.91], [-10.07, 3.55, 39.8], [-11.81, 3.55, 38.67], [-10.9, 2.17, 36.52], [-11.81, 3.52, 34.38], [-10.06, 3.54, 33.29], [-10.92, 2.18, 32.11], [-14.44, 4.93, 43.12], [-13.56, 3.55, 40.91], [-12.68, 4.93, 39.8], [-14.41, 4.93, 38.67], [-13.51, 3.55, 36.52], [-14.42, 4.92, 34.37], [-12.7, 4.9, 33.24], [-13.58, 3.48, 32.22], [-11.84, 0.79, 43.12], [-10.95, 4.93, 40.91], [-10.07, 0.79, 39.8], [-11.81, 0.79, 38.67], [-10.9, 4.93, 36.52], [-11.8, 0.76, 34.36], [-10.08, 0.78, 33.22], [-10.96, 4.88, 32.16], [-14.44, 2.17, 43.12], [-13.56, 0.79, 40.91], [-12.68, 2.17, 39.8], [-14.41, 2.17, 38.67], [-13.51, 0.78, 36.52], [-14.42, 2.12, 34.36], [-12.66, 2.11, 33.23], [-13.57, 0.73, 32.07]], "relaxed_positions_A": [[-9.77, 2.75, 8.53], [-7.81, 1.4, 8.52], [-11.72, 0.0, 10.45], [-9.77, 4.15, 10.45], [-9.77, 2.77, 12.41], [-11.73, 1.38, 12.41], [-11.73, 0.0, 14.36], [-9.78, 4.15, 14.36], [-9.78, 2.77, 16.32], [-11.73, 1.38, 16.32], [-11.73, 5.53, 18.27], [-9.78, 4.15, 18.27], [-9.78, 2.77, 20.23], [-11.73, 1.38, 20.23], [-11.73, 0.0, 22.18], [-9.78, 4.15, 22.18], [-9.78, 2.77, 24.14], [-11.73, 1.38, 24.14], [-11.75, 0.04, 26.11], [-9.78, 4.16, 26.1], [-9.77, 2.75, 28.04], [-11.81, 1.53, 28.01], [-11.67, 0.71, 30.21], [-10.03, 3.57, 30.26], [-9.77, 3.64, 7.28], [-7.81, 0.52, 7.31], [-5.86, 2.75, 8.53], [-3.9, 1.4, 8.52], [-7.81, 0.0, 10.45], [-5.86, 4.15, 10.45], [-5.86, 2.77, 12.41], [-7.82, 1.38, 12.41], [-7.82, 0.0, 14.36], [-5.87, 4.15, 14.36], [-5.87, 2.77, 16.32], [-7.82, 1.38, 16.32], [-7.82, 5.53, 18.27], [-5.87, 4.15, 18.27], [-5.87, 2.77, 20.23], [-7.82, 1.38, 20.23], [-7.82, 0.0, 22.18], [-5.87, 4.15, 22.18], [-5.87, 2.77, 24.14], [-7.82, 1.38, 24.14], [-7.81, 5.49, 26.08], [-5.86, 4.09, 26.12], [-5.85, 2.58, 28.03], [-7.85, 1.24, 28.08], [-7.66, 5.42, 30.09], [-6.02, 3.63, 30.14], [-5.86, 3.64, 7.28], [-3.9, 0.52, 7.31], [-1.95, 2.75, 8.53], [-15.64, 1.4, 8.52], [-3.9, 0.0, 10.45], [-1.95, 4.15, 10.45], [-1.95, 2.77, 12.41], [-3.91, 1.38, 12.41], [-3.91, 0.0, 14.36], [-1.96, 4.15, 14.36], [-1.96, 2.77, 16.32], [-3.91, 1.38, 16.32], [-3.91, 5.53, 18.27], [-1.96, 4.15, 18.27], [-1.96, 2.77, 20.23], [-3.91, 1.38, 20.23], [-3.91, 0.0, 22.18], [-1.96, 4.15, 22.18], [-1.96, 2.77, 24.14], [-3.91, 1.38, 24.14], [-3.92, 5.52, 26.1], [-1.98, 4.16, 26.09], [-1.98, 2.76, 28.03], [-3.87, 1.21, 28.15], [-4.02, 5.33, 30.16], [-1.53, 3.48, 30.27], [-1.95, 3.64, 7.28], [-15.63, 0.52, 7.31], [-13.68, 2.75, 8.53], [-11.72, 1.4, 8.52], [-15.64, 0.0, 10.45], [-13.68, 4.15, 10.45], [-13.68, 2.77, 12.41], [-15.64, 1.38, 12.41], [0.0, 0.0, 14.36], [-13.69, 4.15, 14.36], [-13.69, 2.77, 16.32], [0.0, 1.38, 16.32], [0.0, 5.53, 18.27], [-13.69, 4.15, 18.27], [-13.69, 2.77, 20.23], [0.0, 1.38, 20.23], [0.0, 0.0, 22.18], [-13.69, 4.15, 22.18], [-13.69, 2.77, 24.14], [0.0, 1.38, 24.14], [-15.64, -0.01, 26.06], [-13.68, 4.2, 26.04], [-13.73, 3.03, 28.09], [-15.61, 1.52, 27.89], [-0.01, 0.82, 30.1], [-14.0, 4.48, 30.15], [-13.68, 3.64, 7.28], [-11.72, 0.52, 7.31], [-1.31, 3.59, 43.14], [-0.43, 2.21, 40.93], [-15.2, 3.6, 39.81], [-1.29, 3.6, 38.68], [-0.38, 2.21, 36.54], [-1.3, 3.63, 34.37], [-15.22, 3.56, 33.27], [-0.47, 2.18, 32.13], [-3.92, 4.98, 43.14], [-3.04, 3.59, 40.93], [-2.16, 4.98, 39.81], [-3.89, 4.98, 38.68], [-2.99, 3.59, 36.54], [-3.91, 4.98, 34.38], [-2.19, 5.01, 33.2], [-3.08, 3.62, 32.12], [-1.31, 0.83, 43.14], [-0.43, 4.98, 40.93], [-15.2, 0.83, 39.81], [-1.29, 0.83, 38.68], [-0.38, 4.98, 36.54], [-1.31, 0.83, 34.37], [-15.23, 0.79, 33.26], [-0.44, 4.92, 32.09], [-3.92, 2.21, 43.14], [-3.04, 0.83, 40.93], [-2.16, 2.21, 39.81], [-3.89, 2.21, 38.68], [-2.99, 0.83, 36.54], [-3.92, 2.25, 34.38], [-2.17, 2.26, 33.28], [-3.1, 0.92, 32.18], [-6.53, 3.59, 43.14], [-5.64, 2.21, 40.93], [-4.77, 3.6, 39.81], [-6.5, 3.6, 38.68], [-5.59, 2.21, 36.54], [-6.53, 3.62, 34.38], [-4.82, 3.63, 33.23], [-5.7, 2.21, 32.15], [-9.14, 4.98, 43.14], [-8.25, 3.59, 40.93], [-7.37, 4.98, 39.81], [-9.11, 4.98, 38.68], [-8.2, 3.59, 36.54], [-9.14, 4.98, 34.4], [-7.41, 5.01, 33.28], [-8.31, 3.68, 32.07], [-6.53, 0.83, 43.14], [-5.64, 4.98, 40.93], [-4.77, 0.83, 39.81], [-6.5, 0.83, 38.68], [-5.59, 4.98, 36.54], [-6.52, 0.87, 34.4], [-4.77, 0.85, 33.29], [-5.68, 5.06, 32.15], [-9.14, 2.21, 43.14], [-8.25, 0.83, 40.93], [-7.37, 2.21, 39.81], [-9.11, 2.21, 38.68], [-8.2, 0.83, 36.54], [-9.12, 2.22, 34.39], [-7.4, 2.26, 33.22], [-8.3, 0.86, 32.22], [-11.74, 3.59, 43.14], [-10.86, 2.21, 40.93], [-9.98, 3.6, 39.81], [-11.71, 3.6, 38.68], [-10.81, 2.21, 36.54], [-11.74, 3.56, 34.41], [-10.0, 3.58, 33.29], [-10.92, 2.2, 32.15], [-14.35, 4.98, 43.14], [-13.46, 3.59, 40.93], [-12.59, 4.98, 39.81], [-14.32, 4.98, 38.68], [-13.41, 3.59, 36.54], [-14.35, 4.96, 34.41], [-12.63, 4.93, 33.25], [-13.53, 3.52, 32.25], [-11.74, 0.83, 43.14], [-10.86, 4.98, 40.93], [-9.98, 0.83, 39.81], [-11.71, 0.83, 38.68], [-10.81, 4.98, 36.54], [-11.74, 0.79, 34.38], [-10.03, 0.81, 33.25], [-10.9, 4.91, 32.15], [-14.35, 2.21, 43.14], [-13.46, 0.83, 40.93], [-12.59, 2.21, 39.81], [-14.32, 2.21, 38.68], [-13.41, 0.83, 36.54], [-14.34, 2.17, 34.4], [-12.62, 2.14, 33.27], [-13.54, 0.76, 32.06]], "largest_force_eV_per_A": 0.045}, "notes_on_the_results": {"warnings": ["Alone, the slab of SiGe has states deep in its gap, as a face that isn't fully reconstructed does. Its bare levels, the dipole and the work may therefore be far from a real surface's, and so may the line-up where the crystals hardly bond."]}, "run_times": ["structure search with the learned potential PET-MAD and D3 (200 atoms): 380 s on 16 vCPUs (AMD EPYC).", "r²SCAN+rVV10 potentials and edges of a bulk crystal in our DFT code (2 atoms): 3 s on 16 vCPUs (AMD EPYC).", "HSE06 band edges of a bulk crystal in our DFT code (2 atoms): 4 s on 16 vCPUs (AMD EPYC).", "r²SCAN+rVV10 relaxation of a slab in our DFT code, 3 runs (96 to 200 atoms): 69 to 1,592 s each on 16 vCPUs (AMD EPYC, Intel Xeon).", "r²SCAN+rVV10 single point of a slab in our DFT code (200 atoms): 171 s on 60 vCPUs (AMD EPYC).", "r²SCAN+rVV10 single point of a slab in our DFT code, 2 runs (96 to 104 atoms): 20 to 67 s each on 16 vCPUs (AMD EPYC)."]}